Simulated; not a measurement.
{"title": "Diffusion of Ta through MoP, as an interstitial", "series": ["Guests in MoP, between the sites", "Ta in conducting borides, oxides and phosphides, between the sites"], "method": "Plane-wave PAW DFT in our DFT code, in a neutral periodic cell of the ideal crystal, of fixed size, at 0 K, with no zero-point energy or spin–orbit coupling. The learned potential PET-OMat-S 1.0 proposed starting structures, and gives none of the values. r²SCAN relaxed them with quicker settings: a 2×2×2 k-mesh, a smearing of 0.2 eV, coarser grids, larger cores for a host's late metals, and plane waves that fade out around 390 eV. r²SCAN's energies are single points at those structures, on a 5×5×5 mesh (interpolated from a coarser one) with that cutoff at 450 eV and a search for lower electronic and magnetic states, and are extrapolated from a smearing of 0.1 eV to none. PBEsol, RPBE and optB86b-vdW gave single points on the coarse mesh, with spin only where r²SCAN has moments and with those structures stretched to each one's own lattice, and take r²SCAN's correction for the mesh. Tantalum has 13 valence electrons.", "search": "The potential found 16 forms and tried 99 paths between them. r²SCAN then made 35 relaxations, screened the saddles that could matter by single points, and made 24 climbing-image elastic bands, from bent starts. No saddle's vibrations were calculated. The search lets the guest push out a host atom that stays near, but adds no other defect to the ideal crystal. This is diffusion through the perfect lattice, while in a real film grain boundaries are often much faster.", "definitions": "The migration barrier is the highest saddle of the lowest path found on which the guest can travel without end, over the defect's lowest form. The highest saddle over the guest's own element is the solution energy plus the barrier. The guest comes from body-centred cubic Ta. A relaxation volume is by how much the defect would swell the crystal at a fixed shape (which the bulk modulus also assumes), and directions are on the conventional cell's three axes.", "known_errors": "Interstitials' barriers in compounds haven't been checked against measurements. In tests, a final mesh 1.6 times as dense moved 9 barriers by 0.01 eV on average (0.4% of their size, and 0.03 eV at most), and 21 vacancies' formation energies by 0.03 eV on average (1.4% of their size, and 0.13 eV at most). Cells of twice the size moved 14 barriers by 0.09 eV on average (3.0% of their size, and 0.39 eV at most), and 12 vacancies' formation energies by 0.07 eV on average (2.3% of their size, and 0.29 eV at most). VASP in our DFT code's place moved 7 barriers by 0.01 eV on average (0.3% of their size, and 0.02 eV at most), and 4 vacancies' formation energies by 0.01 eV on average (0.3% of their size, and 0.02 eV at most). The search can miss a lower path or form. Of 53 routes that a test searched again, twice as hard and with other potentials, 4 ended with a saddle or a resting form over 0.1 eV lower, and 2 with one that much higher, by up to 23% of the barrier. ", "host": {"name": "MoP", "structure": "WC type", "space_group": "P-6m2 (187)", "r²SCAN lattice constants, Å": [3.236, 3.236, 3.181], "r²SCAN bulk modulus, GPa": 233, "supercell": "128 sites, at least 12.73 Å from their images", "formation energy, eV per atom": {"r²SCAN": -0.71, "PBEsol": -0.76, "RPBE": -0.63, "optB86b-vdW": -0.69}, "r²SCAN mean Bader charges, e": {"Mo": 0.81, "P": -0.81}, "r²SCAN chemical potentials, in eV from the pure elements'": {"Mo-rich": {"Mo": 0.0, "P": -1.41}, "P-rich": {"Mo": -1.41, "P": 0.0}}}, "values": {"migration barrier, eV": {"r²SCAN": 1.37, "PBEsol": 1.3, "RPBE": 1.35, "optB86b-vdW": 1.32}, "solution energy, eV": {"r²SCAN": 6.94, "PBEsol": 7.07, "RPBE": 6.59, "optB86b-vdW": 6.82}, "highest saddle over the guest's own element, eV": {"r²SCAN": 8.31, "PBEsol": 8.37, "RPBE": 7.94, "optB86b-vdW": 8.14}, "directions": "That barrier is for travel within the (0 0 1) plane or any equivalent.", "migration barrier in all three dimensions (an upper bound), eV": {"r²SCAN": 1.81, "PBEsol": 1.75, "RPBE": 1.73, "optB86b-vdW": 1.69}, "with the guest never resting on a host atom's site": {"lowest such form over the lowest of all, eV": {"r²SCAN": 0.49, "PBEsol": 0.34, "RPBE": 0.59, "optB86b-vdW": 0.54}, "migration barrier from that form, eV": {"r²SCAN": 0.88, "PBEsol": 0.96, "RPBE": 0.76, "optB86b-vdW": 0.78}}, "agreement": "r²SCAN, PBEsol, RPBE and optB86b-vdW put the migration barrier from 1.30 to 1.37 eV, a spread of 5% of r²SCAN's value."}, "rates": {"about": "Each is log₁₀ of a rate in s⁻¹, as ν exp(−E/kT) with that functional's energy. ν is 6.9 THz, the frequency in a sine-shaped well of the limiting hop's r²SCAN height, length and mass. That leaves out the entropy and the number of equivalent hops, which can add two or more decades, and an error of 0.1 eV is 0.75 decades at 400 °C.", "one interstitial's passages over the highest saddle": {"100 °C": {"r²SCAN": -5.7, "PBEsol": -4.7, "RPBE": -5.4, "optB86b-vdW": -5.0}, "400 °C": {"r²SCAN": 2.6, "PBEsol": 3.1, "RPBE": 2.7, "optB86b-vdW": 3.0}, "800 °C": {"r²SCAN": 6.4, "PBEsol": 6.7, "RPBE": 6.5, "optB86b-vdW": 6.6}}}, "the lowest form, in r²SCAN": {"form": "The guest is on a site of Mo, 0.11 Å from its centre. Empty or shared site: P (2.3 Å from the guest). An atom of P (2.6 Å from the guest) lies off the sites, 2.15 Å from an atom of Mo. An atom of Mo (3.2 Å from the guest) lies off the sites, 2.15 Å from an atom of P.", "guest's nearest atoms' distances, Å": {"P": [2.48, 2.49, 2.49, 2.51, 2.51, 2.64], "Mo": [3.22]}, "guest's Bader charge, e": 1.4, "guest's Bader volume, Å³": 13.5, "guest's moment, μB": 0.0, "relaxation volume, Å³": 28.1, "atoms around the guest (x y z from it, Å)": "P 0.00 1.95 1.54; P 1.67 -1.04 -1.52; P -1.67 -1.05 -1.52; P 1.61 -0.97 1.66; P -1.61 -0.97 1.66; P -0.01 1.44 -2.21; Mo 0.00 3.11 -0.85; Mo 0.00 -0.02 3.24; Mo -3.26 -0.05 0.09; Mo 3.26 -0.05 0.09; Mo 1.62 -2.86 0.09; Mo -1.62 -2.86 0.09; Mo 0.00 -0.45 -3.27; Mo 2.03 2.79 0.24; Mo -2.03 2.80 0.24"}, "the highest saddle, in r²SCAN": {"on a hop in which": "an atom of P moves 1.73 Å", "that atom's nearest atoms' distances, Å": {"Mo": [2.17, 2.34, 2.42], "Ta": [2.23], "P": [2.49, 2.79, 2.8]}, "guest's nearest atoms' distances, Å": {"P": [2.23, 2.44, 2.49, 2.86], "Mo": [2.41, 2.45, 2.63, 2.75, 2.84]}, "guest's Bader charge, e": 0.87, "guest's Bader volume, Å³": 12.9, "guest's moment, μB": 0.0, "relaxation volume, Å³": 26.7, "atoms around the guest (x y z from it, Å)": "P 0.77 -1.91 -0.85; Mo -1.97 -0.23 1.38; P -1.73 1.69 -0.35; Mo 2.03 -0.19 1.35; P 1.79 1.70 -0.34; Mo -1.71 -0.27 -1.98; Mo 1.89 -0.19 -1.98; Mo 0.04 2.55 1.24; P 0.03 -1.12 2.63; Mo 0.04 2.47 -1.93; Mo 0.08 -3.09 1.15"}, "path": {"about": "Energies here are r²SCAN's with the quicker settings, over form A, which is the lowest with the final ones. These hops can be repeated without end, and each round advances the guest by 3.24 Å along [0 1 0] on average.", "forms": {"A": {"energy, eV": 0.0, "form": "The guest is on a site of Mo, 0.11 Å from its centre. Empty or shared site: P (2.3 Å from the guest). An atom of P (2.6 Å from the guest) lies off the sites, 2.15 Å from an atom of Mo. An atom of Mo (3.2 Å from the guest) lies off the sites, 2.15 Å from an atom of P."}, "B": {"energy, eV": 0.45, "form": "The guest lies off the sites, 0.98 Å from the nearest. Empty or shared site: P (1.0 Å from the guest). An atom of P (2.4 Å from the guest) lies off the sites, 2.22 Å from an atom of P."}, "C": {"energy, eV": 1.04, "form": "The guest lies off the sites, 1.42 Å from the nearest. Empty or shared site: P (1.4 Å from the guest). An atom of P (2.2 Å from the guest) lies off the sites, 2.14 Å from an atom of Mo."}}, "hops": [{"from": "B", "to": "C", "in which": "an atom of P moves 1.73 Å", "top, eV": 1.37}, {"from": "C", "to": "C", "in which": "the guest moves 0.97 Å, an atom of P moves 0.8 Å and an atom of P moves 0.8 Å", "top, eV": 1.33}, {"from": "C", "to": "B", "in which": "an atom of P moves 1.73 Å", "top, eV": 1.37}, {"from": "B", "to": "B", "in which": "the guest moves 1.64 Å", "top, eV": 1.01}]}, "run_times": ["r²SCAN relaxation of the perfect supercell, in our DFT code (128 atoms): 72 s on 16 vCPUs (AMD EPYC).", "r²SCAN single points at the full cutoff, on the fine mesh with a search for lower electronic states, and on the coarse mesh, in our DFT code (128 atoms): 1,116 s on 16 vCPUs (Intel Xeon).", "single points in PBEsol, RPBE, optB86b-vdW, in our DFT code (128 atoms): 131 s on 8 vCPUs (AMD EPYC).", "relaxations of a reference crystal or molecule in each functional, in our DFT code, 8 runs (1 to 8 atoms): 5 to 62 s each on 8 vCPUs (AMD EPYC).", "a search for forms and paths with the learned potential PET-OMat-S 1.0, which only proposes structures, 2 runs (129 atoms): 1,443 to 1,824 s each on 8 vCPUs (AMD EPYC, Intel Xeon).", "a stretch of the search for the lowest path, which is many r²SCAN relaxations and elastic bands, in our DFT code (129 atoms): 1,168 s on one H100.", "r²SCAN single points at the full cutoff, on the fine mesh with a search for lower electronic states, and on the coarse mesh, in our DFT code, 5 runs (129 atoms): 36 to 47 s each on one H100.", "single points in PBEsol, RPBE, optB86b-vdW, in our DFT code (129 atoms): 33 s on one H100."]}